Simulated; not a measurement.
{"formula": "Ra2PuS6", "space_group": "P4_2/nmc", "property": "orbital make-up of the electronic states", "method": {"name": "r²SCAN+rVV10, with Löwdin's projections of the states", "program": "our DFT code", "known_error": "In our tests on 61 crystals, our DFT code and VASP agreed within 0.05 eV on a centre and 1 point on a share nine times in ten, but another choice of orbitals often changes a share by 10 to 60% of itself, and typically moves a centre by 0.1 eV, or by 0.3 for an early metal's d and 0.7 for a metal's p."}, "notes": ["Our DFT code projects the states on free atoms' orbitals, made orthogonal by Löwdin's method, and our own script averages over energy, so counts and shares are approximate.", "A shell's centre is the mean energy of the middle 80% of its filled states, over all its element's atoms, and its marks are the means around their 10% and 90% points. Its count includes its share of the bonds, so a formally empty shell has one too.", "Energies are from the valence-band top, and states are counted down to −12 eV, or −17 for Pu 6d and S 3p. A shell may have gaps between its marks, so its centre is a mean and needn't be a level. Weight in a distant band can pull a mark far out, and the centre too.", "In reality the 5f states of Pu are much changed by spin–orbit coupling and by correlation, which are left out, so their figures are only a rough guide.", "The shares of the highest filled and the lowest empty state are means over any states that are degenerate with them. Those within 0.3 eV can differ, since a flatter band nearby can outweigh that state.", "The rest of the states lies in shells that aren't named, such as most elements' outer s, or in no orbital, as between the atoms. Most metals' empty p shells aren't projected on, so their neighbours' counts and shares take in part of that weight.", "The empty d shell of Ra is projected on for the shares, and not for the counts.", "The d shells of Ra and Pu are wide enough to take in part of the neighbours' states, so their weight in the filled states can be too high.", "The remaining notes are on the crystal's structure and ground state.", "Nearly all the compounds of Ra from which the hull is built are copies of like elements' compounds, so a missing competing phase is likelier than usual.", "A partly filled 5f shell has several states in r²SCAN, and a calculation can end in one that is up to 0.1 eV per atom above the lowest, with another gap and another ranking of the magnetic orders.", "r²SCAN puts the filled 5f levels of plutonium too high and the empty ones too low, so the real gap may be much wider than r²SCAN's.", "With spin–orbit coupling a gap in r²SCAN+rVV10 is usually too narrow, so it needn't be nearer the real one than the gap without.", "r²SCAN+rVV10 can choose the wrong magnetic order, or give one to a crystal that really has none."], "caution": "The crystal's structure or ground state is in some doubt; see the notes after the results.", "values": {"filled_shells": {"Pu 6d": {"electrons_per_atom": 2.5, "centre_eV": null, "lower_mark_eV": null, "upper_mark_eV": -1.3}, "Pu 5f": {"electrons_per_atom": 5.1, "centre_eV": -1.29, "lower_mark_eV": -2.3, "upper_mark_eV": -0.4}, "S 3p": {"electrons_per_atom": 4.7, "centre_eV": -2.35, "lower_mark_eV": -5.3, "upper_mark_eV": -0.4}}, "shares_within_0.3_eV_of_the_valence_band_top_percent": {"S 3p": 74, "Pu 5f": 17, "Ra 6d": 4, "Pu 6d": 2, "the rest": 3}, "shares_within_0.3_eV_of_the_conduction_band_bottom_percent": {"Pu 5f": 81, "S 3p": 15, "Ra 6d": 2, "Pu 6d": 1, "the rest": 2}, "shares_of_the_highest_filled_state_percent": {"S 3p": 58, "Pu 5f": 37, "Ra 6d": 2, "Pu 6d": 1, "the rest": 2}, "shares_of_the_lowest_empty_state_percent": {"Pu 5f": 92, "S 3p": 6, "the rest": 1}}, "structure": {"origin_choice": 2, "cell": {"a": 5.511, "c": 15.95}, "sites": [["Ra", "4c", 0.75, 0.25, 0.1171], ["Pu", "2a", 0.75, 0.25, 0.75], ["S", "4d", 0.25, 0.25, 0.2302], ["S", "8g", 0.25, 0.5627, 0.4143]], "relaxed_in": "r²SCAN+rVV10", "starting_structure": "a guess, made by putting other elements into another crystal's structure, with its cell estimated from like compounds, by learned potentials and a fit to DFT's volumes"}, "ground_state": {"method": "r²SCAN+rVV10", "program": "our DFT code", "energy_above_hull_meV_per_atom": 0, "magnetic_order": "antiferromagnetic", "kind_of_order_is_decided_in_this_method": false}, "notes_on_the_results": {"notes": ["Part of Pu 6d lies far down, among the s bands, which pull its lower mark down to −12.7 eV, and can pull its centre too, which comes out at −4.85 eV, so neither is given as a value.", "The remaining notes are on the crystal's structure and ground state.", "The ground state's moments on plutonium are the spins alone, without the orbital moments that spin–orbit coupling brings. The real moments on plutonium, and their order, may be quite different, or they may vanish.", "The magnetic order is undecided, since the lowest states are too close to rank with confidence.", "A distortion to a lower symmetry strains the crystal by up to 0.7% and shifts atoms by up to 0.03 Å, which is averaged out in the structure that is given."]}, "run_times": {"this_property": ["Our DFT code, r²SCAN+rVV10 single point with density of states, 2 runs (36 atoms, 48 k-points, 196-point k-mesh for the density of states, spin-polarised): 23 min each on 16 vCPUs (Intel Xeon).", "Of these, the runs added for the analysis of the shells (methods run: r²SCAN+rVV10) used 6.0 vCPU-hours.", "Of these, the runs added for the analysis of the band edges (methods run: r²SCAN+rVV10) used 6.2 vCPU-hours.", "A calculation may also rest on runs that weren't added for it."]}}